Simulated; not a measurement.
{"material": "I4/mmm Bi₂O₂Se(103) on Pm-3m SrTiO₃(110)", "family": "junctions of semiconductors and insulators", "design": {"substrate": "SrTiO3", "film": "Bi2O2Se", "fit": 1}, "method": "One abrupt interface between two stoichiometric slabs in vacuum, at 0 K, with the film strained to the substrate. Indices are on the axes of each space group's standard setting. Each crystal was relaxed beforehand in r²SCAN+rVV10 in VASP. The learned potential PET-MAD ranked its faces and endings, and with D3 chose the arrangement, and but for magnetic metals and some other magnets set the film's thinning and inner displacements and each slab's far face, which DFT holds as they are. r²SCAN+rVV10 in our DFT code (PAW, 480 eV, dipole correction) relaxed up to 6 Å on each side of the interface, and the same atoms of each slab alone, for up to three pairs of endings. The values are those of the pair with the highest work of separation less the cost of its two cuts, which is the potential's less what the bare slabs gain in DFT. Band edges are those of the unstrained bulk crystals in HSE06, plus any spin–orbit shift, lined up by the atoms' potentials in each slab's middle, and followed to the interface along any field there. The spin–orbit shifts of Bi₂O₂Se are HSE06's own, on that build. They're how far the whole zone's edges move, against the mean potential, when the coupling is turned on. The spin–orbit shifts of SrTiO₃ are from r²SCAN in VASP.", "check_against_measurements": {"summary": "The valence offsets were compared with published measurements on 103 pairs, whatever face was measured, and the conduction offsets on 40, many of them derived from measured gaps. They were 0.91 and 0.93 eV off (root mean square). Half of the valence offsets were within 0.38 eV, but 19 missed by over 1 eV, and the worst by 3.9 eV. Sorted afterwards, those with a face that is said to be made neutral by a partly filled plane, or with a warning of a field, did no better than predicting no change, and those with a gap of over 6 eV were about 1.2 eV off. The work and the dipole are unchecked. About a fifth of the library was added after this comparison: most of its magnets, ordered alloys and semimetals, every crystal of over 24 atoms, and those with Pr, Nd or a noble gas.", "properties": {"valence offset": {"bar": "missed, with a mean error in a change of 0.92 eV, against a bar of 0.35 and 1.76 for predicting no change", "least_change_taken_as_resolved": "0.95 eV"}, "conduction offset": {"bar": "missed, with a mean error in a change of 0.70 eV, against a bar of 0.35 and 1.42 for predicting no change", "least_change_taken_as_resolved": "0.95 eV"}}}, "known_limit": "Our DFT code often warns that a k-mesh, which is shifted off Γ, lacks the crystal's symmetry. For 107 bulk crystals with that warning, the HSE06 gaps were within 0.1 eV of VASP's. Its effect on the slabs is untested.", "warnings": ["Nothing tests how far the two crystals would react in time, or whether this interface could be grown. Other faces, endings or oxygen contents can give very different values."], "caution": "Some of these results are doubtful; see the notes after them.", "substrate": {"formula": "SrTiO3", "space_group": "Pm-3m", "lattice_lengths_A": [3.902, 3.902, 3.902], "face": "(110)", "cells_in_the_ending": 1, "outer_planes_before_relaxing": "O, SrTiO at 1.4 Å, O₂ at 2.8 Å (the cut goes through a plane of O₂, and leaves it partly filled, with O)", "on_the_relaxed_bare_face": "each element's outermost atom lies at a depth of 0.0 Å for O, 1.0 Å for Ti and 1.0 Å for Sr", "hse06_gap_eV": 3.34, "r2scan_rvv10_gap_without_spin_orbit_coupling_eV": 2.27, "spin_orbit_coupling_included": true, "bare_ionisation_energy_eV": 7.16, "bare_electron_affinity_eV": 3.83}, "film": {"formula": "Bi2O2Se", "space_group": "I4/mmm", "lattice_lengths_A": [3.884, 3.884, 12.224], "face": "(103)", "cells_in_the_ending": 1, "outer_planes_before_relaxing": "O, BiSe at 0.6 Å, Bi at 0.9 Å, O at 1.4 Å", "on_the_relaxed_bare_face": "each element's outermost atom lies at a depth of 0.0 Å for O, 0.6 Å for Bi and 0.9 Å for Se", "note": "The lattice lengths are the unstrained crystal's, and the bare levels the strained film's.", "hse06_gap_eV": 0.86, "r2scan_rvv10_gap_without_spin_orbit_coupling_eV": 0.85, "spin_orbit_coupling_included": true, "bare_ionisation_energy_eV": 5.49, "bare_electron_affinity_eV": 4.64}, "fit": "2 cells of Bi₂O₂Se(103) on 3 of SrTiO₃(110), with [010] along [001], in 64.6 Å² and 185 atoms; the film is strained by +0.4% and −2.0% in the plane and +1.6% along its normal", "values": {"valence_offset_eV": 1.68, "conduction_offset_eV": -0.8, "work_of_separation_J_per_m2": 1.24, "shortest_distance_across_A": 1.87, "interface_dipole_eV": 0.01, "alignment": "straddling (type I), with the lower conduction edge in Bi₂O₂Se and the higher valence edge in Bi₂O₂Se"}, "standard_errors": {}, "definitions": {"valence_offset_eV": "The film's valence edge less the substrate's.", "conduction_offset_eV": "The film's conduction edge less the substrate's.", "work_of_separation_J_per_m2": "The energy to part the interface into two relaxed slabs, with the film still strained.", "shortest_distance_across_A": "The shortest distance between an atom of the substrate and one of the film.", "interface_dipole_eV": "How far joining raises the film's levels against the substrate's, from where a common vacuum level puts them."}, "search": ["the learned potential PET-MAD, with D3's dispersion, relaxed 32 placings, and has a work of separation of 1.27 J/m² for this one", "SrTiO₃ ends, before relaxing and in one cell of its face, in O, SrTiO at 1.4 Å, O₂ at 2.8 Å (the cut goes through a plane of O₂, and leaves it partly filled, with O)", "Bi₂O₂Se ends, before relaxing and in one cell of its face, in O, BiSe at 0.6 Å, Bi at 0.9 Å, O at 1.4 Å"], "other_endings": [], "bonding": "shortest distance across 1.87 Å (O–Ti, the film's atom first); contacts within 1.17 times their covalent radii and 0.7 Å of both atoms' shortest: O–Ti 1.5 per nm² at 1.87 Å, Bi–O 3.1 per nm² at 2.16–2.30 Å, O–Sr 1.5 per nm² at 2.58 Å, Se–Sr 3.1 per nm² at 3.31–3.59 Å", "structure": {"cell_A": [[3.902, 0.0, 0.0], [0.0, 16.555, 0.0], [0.0, 0.0, 56.0]], "symbols": "O Sr Ti O O O Sr Ti O O O Sr Ti O O O Sr Ti O O O Sr Ti O O O Sr Ti O O O Sr Ti O O O Sr Ti O O O Sr Ti O O O Sr Ti O O O Sr Ti O O O Sr Ti O O O Sr Ti O O O Sr Ti O O O Sr Ti O O O Sr Ti O O O Sr Ti O O O Sr Ti O O O Sr Ti O O O Sr Ti O O O Sr Ti O O O Bi Se Bi O O Bi Se Bi O O Bi Se Bi O O Bi Se Bi O O Bi Se Bi O O Bi Se Bi O O Bi Se Bi O O Bi Se Bi O O Bi Se Bi O O Bi Se Bi O O Bi Se Bi O O Bi Se Bi O O Bi Se Bi O O Bi Se Bi O O Bi Se Bi O O Bi Se Bi O", "substrate_atoms": 105, "positions_from_the_learned_potential_A": [[1.95, 4.44, 7.14], [0.0, 0.07, 8.23], [1.95, 3.03, 8.17], [0.0, 2.6, 8.05], [1.95, 1.2, 9.46], [1.95, 3.96, 9.72], [0.0, 2.79, 11.0], [1.95, 0.07, 10.95], [0.0, 16.54, 10.96], [1.95, 4.14, 12.34], [1.95, 1.38, 12.34], [0.0, 0.0, 13.72], [1.95, 2.76, 13.72], [0.0, 2.76, 13.72], [1.95, 1.38, 15.1], [1.95, 4.14, 15.1], [0.0, 2.76, 16.48], [1.95, 0.0, 16.48], [0.0, 0.0, 16.48], [1.95, 4.14, 17.86], [1.95, 1.38, 17.86], [0.0, 0.0, 19.24], [1.95, 2.76, 19.24], [0.0, 2.76, 19.24], [1.96, 1.39, 20.68], [1.95, 4.08, 20.65], [3.9, 2.84, 22.02], [1.9, 0.01, 21.93], [0.01, 0.01, 22.04], [1.95, 4.19, 23.51], [1.96, 1.29, 23.52], [3.89, 16.44, 25.0], [1.96, 2.62, 24.75], [0.01, 2.92, 24.83], [1.96, 1.66, 26.3], [1.95, 9.96, 7.14], [0.0, 5.59, 8.23], [1.95, 8.55, 8.17], [0.0, 8.12, 8.05], [1.95, 6.72, 9.46], [1.95, 9.48, 9.72], [0.0, 8.31, 11.0], [1.95, 5.58, 10.95], [0.0, 5.5, 10.96], [1.95, 9.66, 12.34], [1.95, 6.9, 12.34], [0.0, 5.52, 13.72], [1.95, 8.28, 13.72], [0.0, 8.28, 13.72], [1.95, 6.9, 15.1], [1.95, 9.66, 15.1], [0.0, 8.28, 16.48], [1.95, 5.52, 16.48], [0.0, 5.52, 16.48], [1.95, 9.66, 17.86], [1.95, 6.9, 17.86], [0.0, 5.52, 19.24], [1.95, 8.28, 19.24], [0.0, 8.28, 19.24], [1.95, 6.88, 20.6], [1.95, 9.72, 20.55], [3.9, 8.25, 22.0], [1.94, 5.54, 22.04], [0.0, 5.47, 21.98], [1.96, 9.59, 23.22], [1.96, 6.89, 23.31], [3.89, 5.64, 24.71], [1.91, 8.31, 24.83], [0.01, 8.3, 24.59], [1.96, 9.83, 25.9], [1.95, 15.47, 7.14], [0.0, 11.11, 8.23], [1.95, 14.07, 8.17], [0.0, 13.64, 8.05], [1.95, 12.24, 9.46], [1.95, 15.0, 9.72], [0.0, 13.83, 11.0], [1.95, 11.1, 10.95], [0.0, 11.02, 10.96], [1.95, 15.18, 12.34], [1.95, 12.42, 12.34], [0.0, 11.04, 13.72], [1.95, 13.8, 13.72], [0.0, 13.8, 13.72], [1.95, 12.42, 15.1], [1.95, 15.18, 15.1], [0.0, 13.8, 16.48], [1.95, 11.04, 16.48], [0.0, 11.04, 16.48], [1.95, 15.18, 17.86], [1.95, 12.42, 17.86], [0.0, 11.04, 19.24], [1.95, 13.8, 19.24], [0.0, 13.8, 19.24], [1.95, 12.52, 20.67], [1.96, 15.24, 20.59], [3.9, 13.73, 21.94], [1.94, 10.97, 22.0], [0.0, 11.08, 21.96], [1.96, 15.06, 23.28], [1.95, 12.25, 23.55], [3.89, 10.95, 24.67], [1.95, 13.85, 24.6], [3.9, 13.66, 24.67], [1.93, 15.08, 25.99], [1.84, 2.52, 48.86], [1.84, 0.28, 48.3], [3.8, 14.45, 48.04], [3.74, 3.36, 48.04], [3.8, 1.22, 47.5], [1.85, 0.02, 46.1], [1.87, 14.29, 45.63], [1.88, 3.44, 45.46], [3.8, 0.89, 45.19], [3.81, 15.24, 44.67], [1.86, 13.9, 43.29], [3.82, 3.37, 42.69], [1.86, 0.81, 42.57], [3.81, 14.85, 42.44], [3.81, 12.57, 41.85], [3.81, 2.99, 40.43], [3.82, 0.74, 39.83], [1.86, 14.73, 39.72], [1.86, 3.94, 39.59], [1.86, 1.67, 38.99], [3.81, 0.36, 37.58], [3.82, 14.67, 36.98], [3.81, 3.83, 36.86], [1.86, 1.31, 36.73], [1.86, 15.59, 36.14], [3.81, 14.29, 34.72], [1.86, 3.77, 34.12], [3.81, 1.2, 34.0], [1.86, 15.24, 33.88], [1.86, 12.97, 33.28], [1.87, 3.4, 31.86], [1.89, 1.12, 31.2], [3.81, 15.16, 31.11], [1.86, 12.64, 31.08], [3.83, 2.11, 30.37], [1.9, 0.85, 28.96], [1.93, 15.21, 28.15], [3.79, 12.45, 27.95], [3.82, 1.72, 28.05], [3.86, 16.18, 27.56], [3.79, 10.8, 48.86], [3.79, 8.56, 48.3], [1.85, 6.17, 48.04], [1.79, 11.64, 48.04], [1.84, 9.5, 47.5], [3.8, 8.29, 46.1], [3.82, 6.02, 45.63], [3.84, 11.71, 45.46], [1.85, 9.17, 45.19], [1.86, 6.96, 44.67], [3.81, 5.62, 43.29], [1.86, 11.65, 42.69], [3.81, 9.08, 42.57], [1.86, 6.57, 42.44], [1.86, 4.29, 41.85], [1.86, 11.27, 40.43], [1.86, 9.02, 39.83], [3.81, 6.46, 39.72], [3.81, 12.22, 39.59], [3.81, 9.94, 38.99], [1.86, 8.64, 37.58], [1.86, 6.39, 36.98], [1.86, 12.11, 36.86], [3.81, 9.59, 36.73], [3.81, 7.32, 36.14], [1.86, 6.01, 34.72], [3.82, 12.04, 34.12], [1.86, 9.48, 34.0], [3.81, 6.96, 33.88], [3.81, 4.69, 33.28], [3.81, 11.71, 31.86], [3.8, 9.37, 31.09], [1.87, 6.78, 31.21], [3.83, 4.35, 31.08], [1.85, 10.4, 30.48], [3.74, 8.95, 28.9], [1.95, 6.97, 28.22], [3.86, 5.05, 27.96], [1.94, 10.36, 28.13], [1.96, 6.84, 25.97]], "relaxed_positions_A": [[1.95, 4.44, 7.14], [0.0, 0.07, 8.23], [1.95, 3.03, 8.17], [0.0, 2.6, 8.05], [1.95, 1.2, 9.46], [1.95, 3.96, 9.72], [0.0, 2.79, 11.0], [1.95, 0.07, 10.95], [0.0, 16.54, 10.96], [1.95, 4.14, 12.34], [1.95, 1.38, 12.34], [0.0, 0.0, 13.72], [1.95, 2.76, 13.72], [0.0, 2.76, 13.72], [1.95, 1.38, 15.1], [1.95, 4.14, 15.1], [0.0, 2.76, 16.48], [1.95, 0.0, 16.48], [0.0, 0.0, 16.48], [1.95, 4.14, 17.86], [1.95, 1.38, 17.86], [0.0, 0.0, 19.24], [1.95, 2.76, 19.24], [0.0, 2.76, 19.24], [1.96, 1.39, 20.67], [1.95, 4.08, 20.65], [3.89, 2.83, 22.02], [1.91, 0.01, 21.94], [0.01, 0.01, 22.03], [1.97, 4.2, 23.51], [1.96, 1.3, 23.49], [3.88, 16.46, 25.01], [1.93, 2.62, 24.74], [0.02, 2.89, 24.81], [1.98, 1.63, 26.28], [1.95, 9.96, 7.14], [0.0, 5.59, 8.23], [1.95, 8.55, 8.17], [0.0, 8.12, 8.05], [1.95, 6.72, 9.46], [1.95, 9.48, 9.72], [0.0, 8.31, 11.0], [1.95, 5.58, 10.95], [0.0, 5.5, 10.96], [1.95, 9.66, 12.34], [1.95, 6.9, 12.34], [0.0, 5.52, 13.72], [1.95, 8.28, 13.72], [0.0, 8.28, 13.72], [1.95, 6.9, 15.1], [1.95, 9.66, 15.1], [0.0, 8.28, 16.48], [1.95, 5.52, 16.48], [0.0, 5.52, 16.48], [1.95, 9.66, 17.86], [1.95, 6.9, 17.86], [0.0, 5.52, 19.24], [1.95, 8.28, 19.24], [0.0, 8.28, 19.24], [1.95, 6.88, 20.6], [1.95, 9.71, 20.54], [3.9, 8.25, 22.0], [1.95, 5.54, 22.05], [0.0, 5.48, 21.98], [1.94, 9.59, 23.22], [1.95, 6.89, 23.31], [3.91, 5.65, 24.72], [1.98, 8.32, 24.83], [-0.01, 8.3, 24.59], [1.95, 9.84, 25.89], [1.95, 15.47, 7.14], [0.0, 11.11, 8.23], [1.95, 14.07, 8.17], [0.0, 13.64, 8.05], [1.95, 12.24, 9.46], [1.95, 15.0, 9.72], [0.0, 13.83, 11.0], [1.95, 11.1, 10.95], [0.0, 11.02, 10.96], [1.95, 15.18, 12.34], [1.95, 12.42, 12.34], [0.0, 11.04, 13.72], [1.95, 13.8, 13.72], [0.0, 13.8, 13.72], [1.95, 12.42, 15.1], [1.95, 15.18, 15.1], [0.0, 13.8, 16.48], [1.95, 11.04, 16.48], [0.0, 11.04, 16.48], [1.95, 15.18, 17.86], [1.95, 12.42, 17.86], [0.0, 11.04, 19.24], [1.95, 13.8, 19.24], [0.0, 13.8, 19.24], [1.95, 12.51, 20.67], [1.96, 15.24, 20.59], [3.9, 13.73, 21.95], [1.95, 10.98, 22.0], [-0.0, 11.08, 21.95], [1.96, 15.08, 23.29], [1.94, 12.26, 23.54], [3.9, 10.95, 24.67], [1.96, 13.86, 24.6], [3.89, 13.67, 24.65], [1.93, 15.09, 26.0], [1.85, 2.52, 48.88], [1.85, 0.28, 48.32], [3.82, 14.44, 48.06], [3.75, 3.36, 48.06], [3.81, 1.22, 47.52], [1.86, 0.01, 46.12], [1.88, 14.29, 45.65], [1.89, 3.43, 45.48], [3.81, 0.89, 45.21], [3.82, 15.24, 44.68], [1.87, 13.89, 43.3], [3.83, 3.37, 42.71], [1.87, 0.8, 42.59], [3.83, 14.84, 42.46], [3.83, 12.57, 41.87], [3.82, 2.99, 40.45], [3.83, 0.74, 39.85], [1.87, 14.73, 39.73], [1.87, 3.94, 39.61], [1.87, 1.66, 39.01], [3.82, 0.36, 37.59], [3.83, 14.67, 37.0], [3.82, 3.82, 36.88], [1.87, 1.31, 36.75], [1.87, 15.59, 36.16], [3.82, 14.29, 34.74], [1.88, 3.76, 34.14], [3.82, 1.2, 34.02], [1.87, 15.24, 33.9], [1.87, 12.96, 33.3], [1.88, 3.39, 31.87], [1.9, 1.13, 31.21], [3.83, 15.14, 31.13], [1.87, 12.65, 31.11], [3.84, 2.09, 30.38], [1.91, 0.84, 28.96], [1.92, 15.21, 28.16], [3.81, 12.42, 27.94], [3.82, 1.71, 28.07], [3.86, 16.17, 27.57], [3.8, 10.79, 48.88], [3.8, 8.55, 48.32], [1.86, 6.17, 48.06], [1.8, 11.64, 48.06], [1.86, 9.5, 47.52], [3.81, 8.29, 46.12], [3.83, 6.01, 45.65], [3.85, 11.71, 45.48], [1.86, 9.17, 45.21], [1.87, 6.96, 44.68], [3.82, 5.62, 43.3], [1.88, 11.65, 42.71], [3.82, 9.08, 42.59], [1.87, 6.57, 42.46], [1.87, 4.29, 41.87], [1.87, 11.27, 40.45], [1.88, 9.02, 39.85], [3.82, 6.45, 39.73], [3.83, 12.22, 39.61], [3.83, 9.94, 39.01], [1.87, 8.64, 37.59], [1.88, 6.39, 37.0], [1.87, 12.1, 36.88], [3.83, 9.59, 36.75], [3.83, 7.31, 36.16], [1.87, 6.01, 34.74], [3.83, 12.04, 34.14], [1.87, 9.47, 34.02], [3.83, 6.96, 33.9], [3.83, 4.69, 33.3], [3.82, 11.7, 31.87], [3.82, 9.39, 31.1], [1.88, 6.76, 31.21], [3.84, 4.36, 31.11], [1.87, 10.4, 30.48], [3.79, 8.96, 28.91], [1.94, 6.93, 28.23], [3.87, 5.0, 27.96], [1.91, 10.33, 28.14], [1.95, 6.84, 25.98]], "largest_force_eV_per_A": 0.025}, "notes_on_the_results": {"warnings": ["SrTiO₃'s bare levels, and so the dipole, are those of its partly filled plane, and may be far from a real surface's. So may the line-up, where the crystals hardly bond.", "The joined cell has rearranged, moving an atom of O in SrTiO₃ by 2.5 Å and an atom of Se in Bi₂O₂Se by 2.2 Å, and another search could end elsewhere.", "The crystals have begun to react or mix, and the values include that. These atoms have lost at least half of their shortest bonds to their own crystal, and are bonded to the other: 1 O of Bi₂O₂Se (from Bi to Ti).", "The comparison with measurements had no search of the whole zone, and took every spin–orbit shift from r²SCAN, so it doesn't test how the edges of Bi₂O₂Se are found here."]}, "run_times": ["structure search with the learned potential PET-MAD and D3 (185 atoms): 932 s on 16 vCPUs (AMD EPYC).", "r²SCAN+rVV10 potentials and edges of a bulk crystal in our DFT code, 2 runs (5 atoms): 4 to 5 s each on 16 vCPUs (AMD EPYC).", "HSE06 band edges of a bulk crystal in our DFT code, 2 runs (5 atoms): 5 to 6 s each on 16 vCPUs (AMD EPYC, Intel Xeon).", "r²SCAN+rVV10 relaxation of a slab in our DFT code, 3 runs (80 to 185 atoms): 118 to 1,331 s each on 16 vCPUs (AMD EPYC).", "r²SCAN+rVV10 single point of a slab in our DFT code, 3 runs (80 to 185 atoms): 84 to 541 s each on 16 vCPUs (AMD EPYC).", "HSE06 band edges of SrTiO₃, at listed points and over the zone, in our DFT code (5 atoms): 12 s on 16 vCPUs (Intel Xeon).", "HSE06 band edges of Bi₂O₂Se, at listed points and over the zone, in our DFT code (5 atoms): 14 s on 16 vCPUs (AMD EPYC).", "HSE06 band edges of Bi₂O₂Se over the zone, without and with spin–orbit coupling, each started from r²SCAN, in our DFT code (5 atoms): 34 s on 16 vCPUs (Intel Xeon)."]}